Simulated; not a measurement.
{"formula": "MgZrIr", "space_group": "Pnma", "property": "orbital make-up of the electronic states", "method": {"name": "r²SCAN, with Löwdin's projections of the states", "program": "our DFT code", "known_error": "In our tests on 61 crystals, our DFT code and VASP agreed within 0.05 eV on a centre and 1 point on a share nine times in ten, but another choice of orbitals often changes a share by 10 to 60% of itself, and typically moves a centre by 0.1 eV, or by 0.3 for an early metal's d and 0.7 for a metal's p."}, "notes": ["Our DFT code projects the states on free atoms' orbitals, made orthogonal by Löwdin's method, and our own script averages over energy, so counts and shares are approximate.", "A shell's centre is the mean energy of the middle 80% of its filled states, over all its element's atoms, and its marks are the means around their 10% and 90% points. Its count includes its share of the bonds, so a formally empty shell has one too.", "Energies are from the Fermi level, and states are counted down to −12 eV, or −17 for Zr 4d. A shell may have gaps between its marks, so its centre is a mean and needn't be a level. Weight in a distant band can pull a mark far out, and the centre too.", "Densities of states are of both spins, and are converged to about 5%, except beside narrow peaks and in dips. Those at the Fermi level are averaged over about 0.1 eV, so beside a steep edge they take in its tail.", "The rest of the states lies in shells that aren't named, such as most elements' outer s, or in no orbital, as between the atoms. Most metals' empty p shells aren't projected on, so their neighbours' counts and shares take in part of that weight.", "These states are calculated without spin–orbit coupling, which would split Ir 5d."], "structure": {"cell": {"a": 5.61, "b": 4.713, "c": 8.23}, "sites": [["Mg", "4c", 0.0107, 0.25, 0.2263], ["Zr", "4c", 0.1812, 0.25, 0.5893], ["Ir", "4c", 0.2031, 0.25, 0.9306]], "relaxed_in": "r²SCAN", "starting_structure": "a guess, made by putting other elements into another crystal's structure, and relaxing or resizing it with learned potentials"}, "values": {"filled_shells": {"Zr 4d": {"electrons_per_atom": 3.3, "centre_eV": -2.5, "lower_mark_eV": -4.5, "upper_mark_eV": -0.4}, "Ir 5d": {"electrons_per_atom": 8.2, "centre_eV": -2.91, "lower_mark_eV": -4.1, "upper_mark_eV": -1.7}}, "states_at_the_fermi_level_per_eV_per_atom": 0.57, "mean_states_per_eV_per_atom_in_ranges_from_the_fermi_level": {"−1.5 to 0 eV": 0.5, "−0.3 to 0 eV": 0.55, "0 to 0.3 eV": 0.56, "0 to 1.5 eV": 0.46}, "shares_at_the_fermi_level_percent": {"Zr 4d": 44, "Ir 5d": 21, "the rest": 36}, "states_at_the_fermi_level_per_eV_per_atom_of_its_element": {"Zr 4d": 0.74, "Ir 5d": 0.35}}, "ground_state": {"method": "r²SCAN", "program": "our DFT code", "energy_above_hull_meV_per_atom": 0, "magnetic_order": "none"}, "notes_on_the_results": {"notes": ["Within 1.5 eV of the Fermi level the density of states, per eV and atom and averaged over about 0.1 eV, is highest (0.77) at +1.05 eV. Within 1.5 eV of the Fermi level it is lowest (0.23) at +0.75 eV."]}, "run_times": {"this_property": ["Our DFT code, r²SCAN single point with density of states (12 atoms, 280 k-points, 1,344-point k-mesh for the density of states): 29 s on 16 vCPUs (AMD EPYC)."]}}